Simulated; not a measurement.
{"material": "Pnma PtSi(011) on P6₃/mmc BN(0001)", "family": "metals on semiconductors and insulators", "design": {"substrate": "BN", "film": "PtSi", "fit": 1}, "method": "One abrupt interface between two stoichiometric slabs in vacuum, at 0 K, with the film strained to the substrate. Indices are on the axes of each space group's standard setting. Each crystal was relaxed beforehand in r²SCAN+rVV10 in VASP. The learned potential PET-MAD ranked its faces and endings, and with D3 chose the arrangement, and but for magnetic metals and some other magnets set the film's thinning and inner displacements and each slab's far face, which DFT holds as they are. r²SCAN+rVV10 in our DFT code (PAW, 480 eV, dipole correction) relaxed up to 6 Å on each side of the interface, and the same atoms of each slab alone, for up to three pairs of endings. The values are those of the pair with the highest work of separation less the cost of its two cuts, which is the potential's less what the bare slabs gain in DFT. Band edges are those of the unstrained bulk crystals in HSE06, plus any spin–orbit shift from r²SCAN in VASP, lined up by the atoms' potentials in each slab's middle, and followed to the interface along any field there.", "check_against_measurements": {"summary": "The barriers were compared with published measurements on 249 pairs, whatever face was measured and with a pair's two barriers related by its measured gap, and were 0.45 eV off for electrons and 0.53 for holes (root mean square), with the largest misses on wide gaps. Their differences between two substrates under one metal beat predicting none, though for electrons only narrowly without the gaps of over 5 eV, but those between two metals on one substrate didn't: they were 0.44 eV off against 0.38, though 70% of those measured at 0.2 eV or more had the right sign. The works were compared with those of 62 pairs, mostly from liquid drops on ceramics or glass and then raised by 28% (the median by which the solid metals' calculated surface energies exceed their liquids' measured surface tensions), and were 0.76 J/m² too high on average, most of all on nitrides, SiC and diamond, and their differences were worse than predicting none (1.04 against 0.54 J/m²). The dipole is unchecked. Where two metals' barriers were calculated to differ by 0.65 eV or more, the measured difference was typically a third of that, so a ranking of metals is the calculation's, and may not hold in real contacts. The 25 electron barriers that were calculated at 0.6 eV or less, with 1.5 eV or more for holes, were 0.5 eV too low on average. About a fifth of the library was added after this comparison: most of its magnets, ordered alloys and semimetals, every crystal of over 24 atoms, and those with Pr, Nd or a noble gas. Eleven electron barriers with those metals, seven of them Cr's, were then 0.77 eV off, or 0.43 without Cr on BN, which was 2.2 eV too low. Three more were stopped unfinished.", "properties": {"electron barrier": {"bar": "missed, with an error in a change of substrate of 0.63 eV, against a bar of 0.40 and 1.31 for predicting no change", "least_change_taken_as_resolved": "0.65 eV"}, "hole barrier": {"bar": "missed, with an error in a change of substrate of 0.80 eV, against a bar of 0.40 and 1.71 for predicting no change", "least_change_taken_as_resolved": "0.8 eV"}}, "failed": {"a barrier's change between two metals on one substrate": "an error of 0.44 eV, against a bar of 0.40 and 0.38 for predicting no change", "work of separation": "an error in a change of 1.04 J/m², against a bar of 0.45 and 0.54 for predicting no change"}}, "known_limit": "Against measurements of liquid metals on crystals with a gap, this method's works of separation did worse than predicting no change. They are those of ideal, clean faces, and can be many times the measured ones, above all on diamond, SiC and nitrides.", "warnings": ["Nothing tests how far the two crystals would react in time, or whether this interface could be grown. Other faces, endings or oxygen contents can give very different values."], "substrate": {"formula": "BN", "space_group": "P6_3/mmc", "lattice_lengths_A": [2.502, 2.502, 6.471], "face": "(0001)", "cells_in_the_ending": 1, "outer_planes_before_relaxing": "BN, BN at 3.2 Å", "on_the_relaxed_bare_face": "each element's outermost atom lies at a depth of 0.0 Å for B and 0.0 Å for N", "hse06_gap_eV": 5.52, "r2scan_rvv10_gap_without_spin_orbit_coupling_eV": 4.72, "spin_orbit_coupling_included": false, "bare_ionisation_energy_eV": 6.58, "bare_electron_affinity_eV": 1.07}, "film": {"formula": "PtSi", "space_group": "Pnma", "lattice_lengths_A": [5.611, 3.606, 5.932], "face": "(011)", "cells_in_the_ending": 1, "outer_planes_before_relaxing": "Si₂, Pt₂ at 0.9 Å, Pt₂ at 1.2 Å, Si₂ at 2.1 Å", "on_the_relaxed_bare_face": "each element's outermost atom lies at a depth of 0.0 Å for Si and 1.0 Å for Pt", "note": "The lattice lengths are the unstrained crystal's, and the bare levels the strained film's.", "bare_work_function_eV": 5.07}, "fit": "2 cells of PtSi(011) on 14 of BN(0001), with [1-11] along [01-10], in 75.9 Å² and 232 atoms; the film is strained by +1.3% and −3.8% in the plane and +1.7% along its normal", "values": {"electron_barrier_eV": 3.39, "hole_barrier_eV": 2.13, "work_of_separation_J_per_m2": 0.35, "shortest_distance_across_A": 3.27, "interface_dipole_eV": 0.61}, "standard_errors": {}, "definitions": {"electron_barrier_eV": "The substrate's conduction edge less the Fermi level.", "hole_barrier_eV": "The Fermi level less the substrate's valence edge.", "work_of_separation_J_per_m2": "The energy to part the interface into two relaxed slabs, with the film still strained.", "shortest_distance_across_A": "The shortest distance between an atom of the substrate and one of the film.", "interface_dipole_eV": "How far joining raises the film's levels against the substrate's, from where a common vacuum level puts them."}, "search": ["the learned potential PET-MAD, with D3's dispersion, relaxed 32 placings, and has a work of separation of 0.35 J/m² for this one", "BN ends, before relaxing and in one cell of its face, in BN, BN at 3.2 Å", "PtSi ends, before relaxing and in one cell of its face, in Si₂, Pt₂ at 0.9 Å, Pt₂ at 1.2 Å, Si₂ at 2.1 Å"], "other_endings": [], "bonding": "shortest distance across 3.27 Å (Si–N, the film's atom first); contacts within 1.17 times their covalent radii and 0.7 Å of both atoms' shortest: none", "structure": {"cell_A": [[-7.507, -4.334, 0.0], [2.502, -8.668, 0.0], [0.0, 0.0, 44.8]], "symbols": "B N B N B N B N B N B N B N B N B N B N B N B N B N B N B N B N B N B N B N B N B N B N B N B N B N B N B N B N B N B N B N B N B N B N B N B N B N B N B N B N B N B N B N B N B N B N B N B N B N B N B N B N B N B N B N B N B N B N B N B N B N B N B N B N B N B N B N B N B N B N B N B N B N B N B N B N B N B N B N B N B N B N B N B N Si Si Pt Pt Pt Pt Si Si Si Si Pt Pt Pt Pt Si Si Si Si Pt Pt Pt Pt Si Si Si Si Pt Pt Pt Pt Si Si Si Si Pt Pt Pt Pt Si Si Si Si Pt Pt Pt Pt Si Si Si Si Pt Pt Pt Pt Si Si Si Si Pt Pt Pt Pt Si Si", "substrate_atoms": 168, "positions_from_the_learned_potential_A": [[-3.74, -9.39, 6.91], [-2.49, -10.11, 6.91], [-2.51, -10.12, 10.23], [-3.76, -9.4, 10.23], [-3.75, -9.39, 13.6], [-2.5, -10.11, 13.6], [-2.5, -10.11, 16.83], [-3.75, -9.39, 16.83], [-3.74, -9.41, 20.19], [-2.49, -10.13, 20.19], [-2.49, -10.15, 23.5], [-3.74, -9.43, 23.5], [-4.99, -7.22, 6.91], [-3.74, -7.95, 6.91], [-3.76, -7.96, 10.23], [-5.01, -7.23, 10.23], [-5.0, -7.22, 13.6], [-3.75, -7.95, 13.6], [-3.75, -7.95, 16.83], [-5.0, -7.22, 16.83], [-4.99, -7.24, 20.2], [-3.74, -7.96, 20.19], [-3.74, -7.98, 23.51], [-4.99, -7.26, 23.5], [-6.24, -5.06, 6.91], [-4.99, -5.78, 6.91], [-5.01, -5.79, 10.23], [-6.27, -5.07, 10.23], [-6.26, -5.06, 13.6], [-5.0, -5.78, 13.6], [-5.0, -5.78, 16.83], [-6.26, -5.06, 16.83], [-6.24, -5.07, 20.19], [-4.99, -5.8, 20.19], [-4.99, -5.82, 23.5], [-6.24, -5.09, 23.48], [-2.49, -7.22, 6.91], [-1.23, -7.95, 6.91], [-1.26, -7.96, 10.23], [-2.51, -7.23, 10.23], [-2.5, -7.22, 13.6], [-1.25, -7.95, 13.6], [-1.25, -7.95, 16.83], [-2.5, -7.22, 16.83], [-2.49, -7.24, 20.19], [-1.24, -7.96, 20.19], [-1.23, -7.98, 23.51], [-2.48, -7.26, 23.5], [-3.74, -5.06, 6.91], [-2.49, -5.78, 6.91], [-2.51, -5.79, 10.23], [-3.76, -5.07, 10.23], [-3.75, -5.06, 13.6], [-2.5, -5.78, 13.6], [-2.5, -5.78, 16.83], [-3.75, -5.06, 16.83], [-3.74, -5.07, 20.2], [-2.49, -5.79, 20.19], [-2.49, -5.82, 23.51], [-3.74, -5.09, 23.5], [-4.99, -2.89, 6.91], [-3.74, -3.61, 6.91], [-3.76, -3.62, 10.23], [-5.01, -2.9, 10.23], [-5.0, -2.89, 13.6], [-3.75, -3.61, 13.6], [-3.75, -3.61, 16.83], [-5.0, -2.89, 16.83], [-4.99, -2.91, 20.19], [-3.74, -3.63, 20.19], [-3.74, -3.65, 23.5], [-4.99, -2.93, 23.48], [0.02, -7.22, 6.91], [1.27, -7.95, 6.91], [1.24, -7.96, 10.23], [-0.01, -7.23, 10.23], [-0.0, -7.22, 13.6], [1.25, -7.95, 13.6], [1.25, -7.95, 16.83], [-0.0, -7.22, 16.83], [0.02, -7.24, 20.19], [1.27, -7.96, 20.19], [1.27, -7.98, 23.51], [0.02, -7.26, 23.5], [-1.23, -5.06, 6.91], [0.02, -5.78, 6.91], [-0.01, -5.79, 10.23], [-1.26, -5.07, 10.23], [-1.25, -5.06, 13.6], [-0.0, -5.78, 13.6], [-0.0, -5.78, 16.83], [-1.25, -5.06, 16.83], [-1.24, -5.07, 20.19], [0.02, -5.79, 20.19], [0.02, -5.82, 23.51], [-1.24, -5.09, 23.49], [-2.49, -2.89, 6.91], [-1.23, -3.61, 6.91], [-1.26, -3.62, 10.23], [-2.51, -2.9, 10.23], [-2.5, -2.89, 13.6], [-1.25, -3.61, 13.6], [-1.25, -3.61, 16.83], [-2.5, -2.89, 16.83], [-2.49, -2.91, 20.19], [-1.24, -3.63, 20.19], [-1.24, -3.65, 23.49], [-2.49, -2.93, 23.5], [-1.23, -9.39, 6.91], [-2.49, -1.44, 6.91], [-2.51, -1.45, 10.23], [-1.26, -9.4, 10.23], [-1.25, -9.39, 13.6], [-0.0, -10.11, 13.6], [-0.0, -10.11, 16.83], [-1.25, -9.39, 16.83], [-1.24, -9.41, 20.19], [-2.49, -1.46, 20.19], [-2.48, -1.48, 23.51], [-1.23, -9.43, 23.5], [1.27, -5.06, 6.91], [-4.99, -10.11, 6.91], [-5.01, -10.12, 10.23], [1.24, -5.07, 10.23], [1.25, -5.06, 13.6], [-5.0, -10.11, 13.6], [-5.0, -10.11, 16.83], [1.25, -5.06, 16.83], [1.27, -5.07, 20.19], [-4.99, -10.13, 20.19], [-4.99, -10.15, 23.51], [1.27, -5.09, 23.5], [0.02, -2.89, 6.91], [-6.24, -7.95, 6.91], [-6.27, -7.96, 10.23], [-0.01, -2.9, 10.23], [-0.0, -2.89, 13.6], [-6.26, -7.95, 13.6], [-6.26, -7.95, 16.83], [-0.0, -2.89, 16.83], [0.01, -2.9, 20.19], [-6.24, -7.96, 20.19], [-6.24, -7.99, 23.49], [0.02, -2.93, 23.47], [-1.23, -0.72, 6.91], [0.02, -1.44, 6.91], [-0.01, -1.45, 10.23], [-1.26, -0.73, 10.23], [-1.25, -0.72, 13.6], [-0.0, -1.44, 13.6], [-0.0, -1.44, 16.83], [-1.25, -0.72, 16.83], [-1.24, -0.74, 20.19], [0.01, -1.46, 20.19], [0.02, -1.48, 23.49], [-1.23, -0.76, 23.5], [-4.99, -11.56, 6.91], [-6.24, -3.61, 6.91], [-6.27, -3.62, 10.23], [-5.01, -11.57, 10.23], [-5.0, -11.56, 13.6], [-3.75, -12.28, 13.6], [-3.75, -12.28, 16.83], [-5.0, -11.56, 16.83], [-4.99, -11.57, 20.19], [-6.24, -3.63, 20.19], [-6.24, -3.65, 23.5], [-4.99, -11.59, 23.51], [-4.76, -9.88, 37.88], [0.7, -8.42, 37.89], [-5.9, -7.82, 37.04], [-4.65, -12.17, 37.01], [0.6, -6.2, 36.82], [-0.72, -1.87, 36.8], [-0.5, -4.16, 36.0], [-1.06, -7.72, 36.01], [2.05, -7.15, 34.89], [-4.86, -7.95, 34.91], [0.98, -5.12, 34.01], [-0.25, -0.79, 33.99], [-0.06, -7.85, 33.72], [-1.31, -3.53, 33.7], [-1.13, -5.84, 32.82], [-6.67, -7.24, 32.82], [1.43, -8.86, 31.78], [-5.52, -9.63, 31.78], [0.36, -6.84, 30.89], [-3.39, -9.0, 30.89], [-5.67, -7.4, 30.62], [-1.95, -5.24, 30.62], [-1.73, -7.55, 29.72], [0.16, -4.58, 29.71], [-4.19, -8.37, 28.61], [1.36, -6.98, 28.6], [-5.31, -6.33, 27.8], [-3.98, -10.68, 27.8], [1.21, -4.7, 27.58], [-2.56, -6.86, 27.61], [0.06, -2.65, 26.76], [-0.39, -6.27, 26.73], [-2.26, -3.38, 37.88], [-4.31, -6.25, 37.89], [-0.9, -9.99, 37.04], [-2.15, -5.67, 37.01], [-4.4, -4.03, 36.82], [-3.22, -8.37, 36.8], [-3.0, -10.66, 36.0], [-6.07, -5.55, 36.01], [-2.96, -4.98, 34.89], [-2.36, -1.45, 34.91], [-4.03, -2.96, 34.01], [-2.76, -7.29, 33.99], [-5.06, -5.68, 33.72], [-3.81, -10.03, 33.7], [-6.14, -3.67, 32.82], [-1.66, -9.41, 32.82], [-3.57, -6.69, 31.78], [-3.01, -3.13, 31.78], [-4.65, -4.67, 30.89], [-0.88, -2.5, 30.89], [-0.67, -9.57, 30.62], [-4.45, -11.74, 30.63], [-6.73, -5.38, 29.72], [-2.35, -11.08, 29.71], [-1.69, -1.87, 28.61], [-3.64, -4.81, 28.6], [-0.31, -8.5, 27.78], [-1.48, -4.17, 27.81], [-3.8, -2.54, 27.59], [-0.06, -0.36, 27.61], [-2.44, -9.16, 26.75], [-5.39, -4.11, 26.73]], "relaxed_positions_A": [[-3.74, -9.39, 6.91], [-2.49, -10.11, 6.91], [-2.51, -10.12, 10.23], [-3.76, -9.4, 10.23], [-3.75, -9.39, 13.6], [-2.5, -10.11, 13.6], [-2.5, -10.11, 16.83], [-3.75, -9.39, 16.83], [-3.74, -9.4, 20.14], [-2.48, -10.13, 20.15], [-2.49, -10.14, 23.44], [-3.74, -9.42, 23.43], [-4.99, -7.22, 6.91], [-3.74, -7.95, 6.91], [-3.76, -7.96, 10.23], [-5.01, -7.23, 10.23], [-5.0, -7.22, 13.6], [-3.75, -7.95, 13.6], [-3.75, -7.95, 16.83], [-5.0, -7.22, 16.83], [-4.99, -7.24, 20.15], [-3.74, -7.96, 20.14], [-3.74, -7.97, 23.45], [-4.99, -7.25, 23.45], [-6.24, -5.06, 6.91], [-4.99, -5.78, 6.91], [-5.01, -5.79, 10.23], [-6.27, -5.07, 10.23], [-6.26, -5.06, 13.6], [-5.0, -5.78, 13.6], [-5.0, -5.78, 16.83], [-6.26, -5.06, 16.83], [-6.24, -5.07, 20.15], [-4.99, -5.79, 20.15], [-4.99, -5.81, 23.46], [-6.24, -5.09, 23.45], [-2.49, -7.22, 6.91], [-1.23, -7.95, 6.91], [-1.26, -7.96, 10.23], [-2.51, -7.23, 10.23], [-2.5, -7.22, 13.6], [-1.25, -7.95, 13.6], [-1.25, -7.95, 16.83], [-2.5, -7.22, 16.83], [-2.48, -7.24, 20.15], [-1.23, -7.96, 20.15], [-1.23, -7.97, 23.44], [-2.48, -7.25, 23.45], [-3.74, -5.06, 6.91], [-2.49, -5.78, 6.91], [-2.51, -5.79, 10.23], [-3.76, -5.07, 10.23], [-3.75, -5.06, 13.6], [-2.5, -5.78, 13.6], [-2.5, -5.78, 16.83], [-3.75, -5.06, 16.83], [-3.74, -5.07, 20.15], [-2.49, -5.79, 20.15], [-2.49, -5.81, 23.46], [-3.74, -5.08, 23.47], [-4.99, -2.89, 6.91], [-3.74, -3.61, 6.91], [-3.76, -3.62, 10.23], [-5.01, -2.9, 10.23], [-5.0, -2.89, 13.6], [-3.75, -3.61, 13.6], [-3.75, -3.61, 16.83], [-5.0, -2.89, 16.83], [-4.99, -2.9, 20.15], [-3.74, -3.63, 20.15], [-3.74, -3.64, 23.46], [-4.99, -2.92, 23.44], [0.02, -7.22, 6.91], [1.27, -7.95, 6.91], [1.24, -7.96, 10.23], [-0.01, -7.23, 10.23], [0.0, -7.22, 13.6], [1.25, -7.95, 13.6], [1.25, -7.95, 16.83], [0.0, -7.22, 16.83], [0.02, -7.24, 20.14], [1.27, -7.96, 20.15], [1.27, -7.98, 23.45], [0.02, -7.25, 23.43], [-1.23, -5.06, 6.91], [0.02, -5.78, 6.91], [-0.01, -5.79, 10.23], [-1.26, -5.07, 10.23], [-1.25, -5.06, 13.6], [0.0, -5.78, 13.6], [0.0, -5.78, 16.83], [-1.25, -5.06, 16.83], [-1.23, -5.07, 20.15], [0.02, -5.79, 20.14], [0.02, -5.81, 23.44], [-1.23, -5.08, 23.45], [-2.49, -2.89, 6.91], [-1.23, -3.61, 6.91], [-1.26, -3.62, 10.23], [-2.51, -2.9, 10.23], [-2.5, -2.89, 13.6], [-1.25, -3.61, 13.6], [-1.25, -3.61, 16.83], [-2.5, -2.89, 16.83], [-2.48, -2.9, 20.15], [-1.23, -3.63, 20.15], [-1.24, -3.64, 23.45], [-2.48, -2.92, 23.47], [-1.23, -9.39, 6.91], [-2.49, -1.44, 6.91], [-2.51, -1.45, 10.23], [-1.26, -9.4, 10.23], [-1.25, -9.39, 13.6], [0.0, -10.11, 13.6], [0.0, -10.11, 16.83], [-1.25, -9.39, 16.83], [-1.23, -9.41, 20.15], [-2.49, -1.46, 20.15], [-2.48, -1.47, 23.46], [-1.23, -9.42, 23.43], [1.27, -5.06, 6.91], [-4.99, -10.11, 6.91], [-5.01, -10.12, 10.23], [1.24, -5.07, 10.23], [1.25, -5.06, 13.6], [-5.0, -10.11, 13.6], [-5.0, -10.11, 16.83], [1.25, -5.06, 16.83], [1.27, -5.07, 20.14], [-4.99, -10.13, 20.14], [-4.99, -10.14, 23.44], [1.27, -5.09, 23.43], [0.02, -2.89, 6.91], [-6.24, -7.95, 6.91], [-6.27, -7.96, 10.23], [-0.01, -2.9, 10.23], [0.0, -2.89, 13.6], [-6.26, -7.95, 13.6], [-6.26, -7.95, 16.83], [0.0, -2.89, 16.83], [0.02, -2.9, 20.15], [-6.24, -7.96, 20.15], [-6.24, -7.98, 23.44], [0.02, -2.92, 23.43], [-1.23, -0.72, 6.91], [0.02, -1.44, 6.91], [-0.01, -1.45, 10.23], [-1.26, -0.73, 10.23], [-1.25, -0.72, 13.6], [0.0, -1.44, 13.6], [0.0, -1.44, 16.83], [-1.25, -0.72, 16.83], [-1.23, -0.74, 20.15], [0.02, -1.46, 20.15], [0.02, -1.47, 23.45], [-1.23, -0.75, 23.45], [-4.99, -11.56, 6.91], [-6.24, -3.61, 6.91], [-6.27, -3.62, 10.23], [-5.01, -11.57, 10.23], [-5.0, -11.56, 13.6], [-3.75, -12.28, 13.6], [-3.75, -12.28, 16.83], [-5.0, -11.56, 16.83], [-4.99, -11.57, 20.15], [-6.24, -3.63, 20.15], [-6.24, -3.64, 23.45], [-4.99, -11.59, 23.45], [-4.76, -9.87, 37.89], [0.7, -8.41, 37.91], [-5.9, -7.82, 37.05], [-4.65, -12.17, 37.02], [0.6, -6.2, 36.83], [-0.72, -1.86, 36.81], [-0.5, -4.16, 36.02], [-1.06, -7.72, 36.02], [2.05, -7.15, 34.9], [-4.86, -7.95, 34.92], [0.98, -5.12, 34.02], [-0.25, -0.79, 34.0], [-0.06, -7.84, 33.73], [-1.31, -3.53, 33.71], [-1.13, -5.83, 32.83], [-6.67, -7.24, 32.83], [1.44, -8.88, 31.77], [-5.53, -9.65, 31.79], [0.37, -6.87, 30.89], [-3.41, -9.02, 30.88], [-5.69, -7.4, 30.63], [-1.93, -5.25, 30.63], [-1.72, -7.56, 29.72], [0.14, -4.57, 29.7], [-4.18, -8.37, 28.56], [1.35, -6.97, 28.56], [-5.32, -6.35, 27.79], [-3.99, -10.69, 27.79], [1.21, -4.68, 27.6], [-2.54, -6.84, 27.63], [0.07, -2.64, 26.68], [-0.4, -6.24, 26.66], [-2.26, -3.37, 37.89], [-4.31, -6.25, 37.91], [-0.9, -9.99, 37.05], [-2.15, -5.67, 37.02], [-4.4, -4.03, 36.83], [-3.22, -8.36, 36.81], [-3.0, -10.66, 36.02], [-6.07, -5.55, 36.02], [-2.96, -4.98, 34.9], [-2.36, -1.45, 34.92], [-4.03, -2.95, 34.02], [-2.76, -7.29, 34.0], [-5.06, -5.68, 33.73], [-3.81, -10.03, 33.71], [-6.14, -3.67, 32.83], [-1.66, -9.41, 32.83], [-3.56, -6.72, 31.77], [-3.02, -3.15, 31.79], [-4.64, -4.7, 30.89], [-0.91, -2.52, 30.88], [-0.69, -9.57, 30.63], [-4.43, -11.75, 30.63], [-6.72, -5.39, 29.72], [-2.36, -11.07, 29.7], [-1.68, -1.87, 28.57], [-3.65, -4.8, 28.57], [-0.32, -8.51, 27.79], [-1.49, -4.19, 27.79], [-3.8, -2.51, 27.61], [-0.04, -0.34, 27.63], [-2.42, -9.15, 26.66], [-5.4, -4.08, 26.66]], "largest_force_eV_per_A": 0.042}, "run_times": ["structure search with the learned potential PET-MAD and D3 (232 atoms): 623 s on 16 vCPUs (Intel Xeon).", "r²SCAN+rVV10 potentials and edges of a bulk crystal in our DFT code (4 atoms): 3 s on 16 vCPUs (AMD EPYC).", "HSE06 band edges of a bulk crystal in our DFT code (4 atoms): 4 s on 16 vCPUs (AMD EPYC).", "r²SCAN+rVV10 relaxation of a slab in our DFT code, 3 runs (64 to 232 atoms): 74 to 1,161 s each on 16 vCPUs (Intel Xeon).", "r²SCAN+rVV10 single point of a slab in our DFT code, 3 runs (64 to 232 atoms): 87 to 509 s each on 16 vCPUs (Intel Xeon)."]}